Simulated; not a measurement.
{"material": "amorphous Si₈₄Ta₁₆ oxynitride with 26% N", "family": "silicate, aluminate and oxynitride glasses", "design": {"Al": 0, "Mg": 0, "Sr": 0, "La": 0, "Y": 0, "Sc": 0, "Ta": 16, "Ti": 0, "nitrogen": 26}, "nominal_atomic_percent": {"Si": 29.57, "Ta": 5.63, "O": 47.95, "N": 16.85}, "method": "One small cell of this glass, which a learned potential quenched from the melt. r²SCAN in the DFT code relaxed the atoms without spin, in a cell whose volume the potential had set, and HSE06 was run on the result. A gap lies between a cell's highest filled and lowest empty levels at Γ, so tail and defect states count. The formation energy is from the elements' crystals and O₂ and N₂ molecules, with no correction. The quench is many orders of magnitude faster than any real melt's, and the glass has no hydrogen or pores, so a deposited film may be denser or lighter. This composition may crystallise, unmix or lose nitrogen when it is really melted.", "check_against_measurements": "None of these values has been checked against measurements.", "atoms_in_the_cell": {"N": 13, "O": 37, "Si": 22, "Ta": 5}, "shows_crystalline_order": false, "formation_energy_ev_per_atom": -2.343, "r2scan_gap_ev": 3.276, "hse06_gap_ev": 4.256, "relaxation": {"converged": true, "steps": 8, "energy_change_ev": -0.157, "largest_force_left_ev_per_angstrom": 0.029}, "structure_from_the_learned_potential": {"cubic_cell_side_angstrom": 10.228, "positions_angstrom": {"N": [[7.292, 2.33, 4.46], [0.751, 4.334, 1.67], [9.273, 5.709, 5.969], [1.362, 4.389, 4.565], [5.128, 0.547, 3.517], [1.856, 6.009, 9.561], [7.138, 5.869, 8.659], [3.617, 7.764, 7.918], [4.779, 9.772, 9.619], [4.602, 2.268, 5.524], [9.739, 9.58, 9.976], [8.046, 9.855, 2.138], [5.475, 3.411, 2.83]], "O": [[2.37, 6.334, 2.696], [7.374, 1.016, 7.028], [1.872, 1.732, 5.38], [1.887, 5.828, 6.826], [7.454, 8.528, 8.799], [8.332, 3.467, 2.226], [5.761, 4.508, 0.258], [0.316, 2.267, 3.315], [4.297, 8.469, 5.106], [7.305, 7.234, 6.371], [9.36, 9.508, 7.152], [3.237, 0.033, 6.71], [8.096, 7.516, 3.649], [1.275, 8.821, 8.445], [7.529, 7.35, 0.986], [2.919, 8.096, 0.443], [3.023, 2.501, 3.27], [7.46, 0.955, 10.121], [4.758, 2.096, 0.676], [0.821, 8.054, 1.645], [9.41, 6.818, 9.521], [5.15, 7.006, 9.991], [1.361, 3.314, 9.585], [5.613, 9.395, 7.051], [7.471, 5.094, 3.998], [3.312, 4.274, 0.984], [9.686, 1.715, 0.988], [4.235, 5.226, 8.312], [3.186, 8.897, 2.869], [5.448, 2.331, 8.13], [0.441, 3.657, 7.108], [7.475, 9.62, 5.013], [10.04, 6.126, 3.442], [2.796, 2.466, 7.637], [5.833, 8.385, 2.831], [7.011, 4.294, 6.624], [0.516, 1.254, 8.189]], "Si": [[7.732, 5.748, 6.975], [1.843, 4.541, 0.298], [0.661, 4.946, 6.124], [5.531, 5.582, 9.276], [1.258, 2.678, 8.123], [8.786, 0.373, 0.7], [7.416, 8.194, 2.356], [2.392, 7.819, 2.004], [1.636, 2.728, 4.141], [4.598, 9.121, 3.629], [4.781, 3.64, 1.228], [7.813, 7.166, 9.606], [8.688, 6.157, 4.323], [3.204, 1.605, 6.328], [9.889, 2.976, 1.982], [4.555, 2.202, 3.776], [1.131, 5.297, 3.088], [4.165, 8.234, 9.539], [0.072, 9.961, 8.404], [2.856, 6.179, 8.113], [4.118, 8.893, 6.696], [7.139, 3.648, 3.348]], "Ta": [[5.661, 1.133, 9.58], [7.119, 0.541, 3.679], [6.427, 2.497, 6.432], [7.486, 9.125, 6.958], [0.727, 7.796, 9.963]]}}, "structure_relaxed_by_dft": {"cubic_cell_side_angstrom": 10.228, "positions_angstrom": {"N": [[7.236, 2.326, 4.46], [0.775, 4.311, 1.672], [9.285, 5.713, 5.956], [1.358, 4.387, 4.555], [5.132, 0.559, 3.494], [1.861, 6.004, 9.531], [7.163, 5.881, 8.666], [3.631, 7.767, 7.933], [4.797, 9.736, 9.698], [4.596, 2.273, 5.531], [9.73, 9.589, 9.965], [8.025, 9.876, 2.136], [5.483, 3.418, 2.806]], "O": [[2.355, 6.342, 2.679], [7.423, 1.047, 6.99], [1.868, 1.74, 5.394], [1.917, 5.824, 6.798], [7.452, 8.523, 8.784], [8.347, 3.421, 2.249], [5.777, 4.446, 0.213], [0.323, 2.255, 3.321], [4.312, 8.515, 5.129], [7.301, 7.223, 6.392], [9.335, 9.485, 7.163], [3.236, 0.054, 6.734], [8.106, 7.518, 3.644], [1.246, 8.822, 8.42], [7.534, 7.369, 0.99], [2.913, 8.098, 0.441], [3.031, 2.514, 3.281], [7.446, 0.984, 10.142], [4.687, 2.087, 0.705], [0.818, 8.082, 1.627], [9.427, 6.833, 9.542], [5.136, 6.96, 10.016], [1.355, 3.303, 9.587], [5.611, 9.44, 7.107], [7.49, 5.092, 3.979], [3.324, 4.307, 0.945], [9.7, 1.7, 0.983], [4.261, 5.218, 8.283], [3.191, 8.881, 2.884], [5.421, 2.246, 8.114], [0.436, 3.678, 7.109], [7.431, 9.61, 4.991], [10.029, 6.105, 3.405], [2.779, 2.485, 7.641], [5.838, 8.378, 2.855], [7.015, 4.297, 6.638], [0.488, 1.266, 8.165]], "Si": [[7.749, 5.74, 6.987], [1.84, 4.543, 0.277], [0.678, 4.947, 6.111], [5.549, 5.559, 9.263], [1.244, 2.682, 8.115], [8.77, 0.369, 0.701], [7.416, 8.224, 2.364], [2.381, 7.831, 2.0], [1.642, 2.722, 4.145], [4.606, 9.129, 3.637], [4.77, 3.637, 1.206], [7.834, 7.19, 9.617], [8.698, 6.156, 4.308], [3.201, 1.622, 6.342], [9.903, 2.951, 1.983], [4.567, 2.214, 3.782], [1.136, 5.294, 3.078], [4.184, 8.209, 9.556], [0.048, 9.97, 8.393], [2.878, 6.163, 8.091], [4.129, 8.926, 6.719], [7.148, 3.647, 3.34]], "Ta": [[5.631, 1.113, 9.64], [7.111, 0.562, 3.684], [6.409, 2.487, 6.483], [7.472, 9.107, 6.943], [0.745, 7.818, 9.945]]}}, "run_times": ["a learned potential's quench at 7 K/ps in LAMMPS, 4 melts to a run, 4 runs (398 to 403 atoms): 3,534 to 4,655 s each on 4 vCPUs (AMD EPYC).", "a learned potential's quench of 6 small cells in LAMMPS (82 atoms): 228 s on 4 vCPUs (AMD EPYC).", "r²SCAN relaxation, 6 runs (77 to 82 atoms): 26 to 93 s each on 16 vCPUs (AMD EPYC, Intel Xeon).", "r²SCAN single point, 6 runs (77 to 82 atoms): 5 to 28 s each on 16 vCPUs (AMD EPYC, Intel Xeon).", "HSE06 single point, 6 runs (77 to 82 atoms): 12 to 44 s each on 16 vCPUs (AMD EPYC, Intel Xeon)."]}